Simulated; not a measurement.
{"reaction": "SiCl(CH3)3 + AlH3 → SiH(CH3)3 + AlH2Cl", "what": "Exchange of ligands in the gas: Cl on Si changes places with H on the Al of AlH3.", "about": "One reaction of two uncharged molecules in the gas. The first is a precursor for atomic layer or chemical vapour deposition, a fragment of one or the product of its earlier exchanges, and the other a co-reactant, etchant, by-product or radical that it may meet. Such reactions run where doses overlap, and are only analogues of those on a surface. The reaction was listed by rule, so the same pair may react faster in another way, and its molecules may never have been made. Each is taken as a monomer, though some, such as BH3 and many of Al's, dimerise. Formulas show which atoms are joined, and no multiple bonds.", "method": {"program": "PySCF 2.15.1, in Gaussian basis sets with density fitting. Elements beyond Kr have scalar-relativistic core potentials, and lighter ones no relativity.", "search": "The learned potential OrbMol-v2 searched each molecule's shapes, conformers and spins. It sought the path from random guesses with the bonds half made, and by drawing the free molecules together, and followed each saddle down on both sides. Isomers of one complex are taken to interconvert freely.", "structures": "The lowest few forms of each molecule and the lowest path's saddles were relaxed in ωB97X-D3(BJ), in def2-TZVP with def2-SVP on C and H. So were that path's intermediates, and the reactants' complex and the deepest one where the potential binds them by over 34 kJ/mol, in one whole spin. That functional also gave the harmonic vibrations (by finite differences), the dipoles, the Mayer bond orders and the Hirshfeld charges, whose free atoms are spherical, spin-restricted Hartree–Fock ones.", "energies": "Single points on those structures in def2-TZVPD, with no counterpoise correction. ωB97M-V is the main method, and each molecule has the spin that is lowest in it. Open shells are unrestricted, and so is a singlet saddle, pair's complex or molecule with a partly filled d shell, where ωB97X-D3(BJ) finds that lower. Those states were tested for stability only in that functional, from which the others start. The d⁰ molecules of Cr, Ru and Os were tested too, unless a doubt says otherwise, but are taken as open shells only where all four functionals prefer that by 8 kJ/mol or more, since exact exchange favours it. Other singlet molecules are restricted and untested. r²SCAN has no exact exchange, and usually puts barriers too low. Spin–orbit coupling is left out, but for the levels of free O, OH and halogen atoms, which are from separate first-order PBE0 runs in our DFT code.", "CCSD(T)": "On restricted Hartree–Fock orbitals with a frozen core, in def2-TZVPP, plus MP2's change on going to def2-QZVPP. It isn't extrapolated to a complete basis. Transition metals' outer s and p shells, and the d shells of Ga to Br and In to I, are correlated in these valence bases with no counterpoise correction, which overbinds their saddles and complexes (by up to 26 kJ/mol, or 39%, in a few tests in MP2).", "thermal_terms": "Ideal gases at 1 bar, of rigid rotors with unscaled harmonic vibrations, each in one conformer. The entropy of modes under about 100 cm⁻¹ is damped by Grimme's formula. All the methods share these terms.", "rates": "Transition-state theory from the free reactants over each saddle, with Eckart's tunnelling. That is in series with their meeting, as hard spheres 5 Å across, and with the products' parting, by detailed balance with such a meeting (or for a single product, with its falling apart at kT/h). They're forward rates, in the limit of high pressure, with any complex in a steady state. An error of 10 kJ/mol changes one eightfold at 300 °C. The shared entropies' error can be tenfold too, and isn't in the spread."}, "known_errors": ["Against measurements on small molecules, ωB97M-V missed three of our five marks. Its reaction enthalpies are off by 7 kJ/mol on average (8%) in 27 cases with no transition metal, which passed, and by 20 (24%) in 14 with one, which missed. Its 16 rates of abstraction are off threefold on average, which passed. Its 12 other rates are off twentyfold, and their changes between like cases by 106%, which missed. The worst are its only two of transition metals: Ti(NMe2)4 with NH3 is ten million times too slow, for no known reason, and Fe(CO)4 with H2, which changes spin, 20,000 times too fast. Its 20 activation energies are off by 7 kJ/mol (42%), which missed. In that order CCSD(T), which lacks that Ti case, is off by 6%, 16%, elevenfold, eightfold and 21%. Four more cases have no calculated rate. Nearly all the rates are of silanes and germanes, and none is of Mo, W, Ru, Rh or Ir, nor of an exchange between centres, a silylation, an addition to an oxo or a transfer of O.", "In 47 random cases with a rate, most of them small, a separate search from other random starts gave one over ten times higher in 1 (2%), by 300,000 times, and over ten times lower in 2.", "DFT refines only the potential's lowest saddle for a stage, unless that fails. "], "molecules": {"SiCl(CH3)3": {"spin": "singlet", "reacting_bonds": ["Si–Cl 2.08 Å, order 1.09"], "charges_e": ["Si +0.39"], "dipole_D": 2.32, "symmetry_number": 3}, "AlH3": {"spin": "singlet", "reacting_bonds": ["Al–H 1.59 Å, order 0.95"], "charges_e": ["Al +0.49"], "dipole_D": 0.0, "symmetry_number": 6}, "SiH(CH3)3": {"spin": "singlet", "reacting_bonds": ["Si–H 1.49 Å, order 0.94"], "charges_e": ["Si +0.36"], "dipole_D": 0.64, "symmetry_number": 3}, "AlH2Cl": {"spin": "singlet", "reacting_bonds": ["Al–Cl 2.10 Å, order 1.18"], "charges_e": ["Al +0.52"], "dipole_D": 1.3, "symmetry_number": 2}}, "reaction_enthalpy_at_298_K_kJ_mol": {"ωB97M-V": -47.2, "PW6B95-D3(BJ)": -49.9, "PBE0-D3(BJ)": -48.0, "r²SCAN-D4": -50.9, "CCSD(T)": -51.5, "range": "4.3 kJ/mol, 9% of their mean size", "signs": "agree"}, "of_which_zero_point_kJ_mol": 6.4, "reaction_entropy_at_298_K_J_mol_K": 14.8, "ωB97M-V_reaction_free_energy_at_1_bar_kJ_mol": {"100 °C": -52.7, "200 °C": -54.1, "300 °C": -55.4, "400 °C": -56.7}, "paths": [{"whole_spin": "singlet", "tries": 128, "path": "The lowest found. A lower one may exist.", "stages": [{"saddle_between": "the reactants' complex and the products' complex, by descents on the potential, whose saddle is like this one", "imaginary_mode_cm-1": "197i", "enthalpy_over_the_free_reactants_at_298_K_kJ_mol": {"ωB97M-V": 10.3, "PW6B95-D3(BJ)": 1.3, "PBE0-D3(BJ)": -1.2, "r²SCAN-D4": -2.8, "CCSD(T)": 12.8, "range": "15.6 kJ/mol, of values near zero", "signs": "differ"}, "of_which_zero_point_kJ_mol": 11.6, "entropy_at_298_K_J_mol_K": -148.4, "parting": ["Si–Cl 2.48 Å, order 0.49", "Al–H 1.65 Å, order 0.50"], "forming": ["Si–H 1.76 Å, order 0.41", "Al–Cl 2.24 Å, order 0.70"], "other_bonds_between_the_two": ["Si–Al 2.97 Å, order 0.17"], "charge_on_the_first_reactants_atoms_e": 0.1, "structure_Å": "C 0.00 0.00 0.00; H 0.11 1.02 0.39; H -0.16 0.07 -1.09; H 0.93 -0.56 0.16; Si -1.45 -0.88 0.78; C -1.05 -2.71 0.62; H -0.14 -2.90 1.21; H -1.86 -3.35 1.00; H -0.84 -3.00 -0.43; C -1.85 -0.63 2.58; H -1.68 0.41 2.90; H -1.25 -1.31 3.21; H -2.91 -0.86 2.76; Cl -3.37 -1.43 -0.70; Al -3.65 0.76 -0.37; H -4.89 1.03 0.58; H -2.28 0.65 0.55; H -3.34 1.58 -1.68"}], "lowest_complexes_found": [{"what": "the products' complex", "enthalpy_over_the_free_reactants_at_298_K_kJ_mol": {"ωB97M-V": -90.1, "PW6B95-D3(BJ)": -97.7, "PBE0-D3(BJ)": -97.4, "r²SCAN-D4": -99.1, "range": "9.0 kJ/mol, 9% of their mean size", "signs": "agree"}, "entropy_at_298_K_J_mol_K": -125.3, "parting": ["Si–Cl 3.63 Å, order 0.03", "Al–H 1.85 Å, order 0.25"], "forming": ["Si–H 1.53 Å, order 0.67", "Al–Cl 2.13 Å, order 1.04"], "other_bonds_between_the_two": ["Si–Al 3.10 Å, order 0.14"], "charge_on_the_first_reactants_atoms_e": 0.03}, {"what": "the reactants' complex", "enthalpy_over_the_free_reactants_at_298_K_kJ_mol": {"ωB97M-V": -45.9, "PW6B95-D3(BJ)": -49.1, "PBE0-D3(BJ)": -49.6, "r²SCAN-D4": -49.0, "range": "3.7 kJ/mol, 8% of their mean size", "signs": "agree"}, "entropy_at_298_K_J_mol_K": -125.1, "parting": ["Si–Cl 2.14 Å, order 0.87", "Al–H 1.60 Å, order 0.92"], "forming": ["Si–H 3.40 Å, order 0.00", "Al–Cl 2.48 Å, order 0.39"], "charge_on_the_first_reactants_atoms_e": 0.27}]}], "rates": {"°C": [100, 200, 300, 400], "log10_rate_constant_cm3_per_molecule_and_s": {"ωB97M-V": [-15.7, -15.3, -15.0, -14.8], "PW6B95-D3(BJ)": [-14.4, -14.3, -14.1, -14.1], "PBE0-D3(BJ)": [-14.1, -14.0, -13.9, -13.9], "r²SCAN-D4": [-13.8, -13.8, -13.8, -13.7], "CCSD(T)": [-16.0, -15.5, -15.2, -14.9], "range": [2.2, 1.7, 1.4, 1.2]}, "ωB97M-V_log10_chance_per_collision": [-6.3, -6.0, -5.7, -5.5], "ωB97M-V_limited_at_300_°C_by": "a saddle", "ωB97M-V_tunnelling_factor_at_the_highest_saddle": [1.0, 1.0, 1.0, 1.0]}, "run_times": ["search over shapes, conformers and spins, with the learned potential OrbMol-v2, 4 runs (4 to 14 atoms): 13 to 29 s each on 4 vCPUs (AMD EPYC, Intel Xeon).", "ωB97X-D3(BJ) relaxations and vibrations, and single points in four functionals, in PySCF (14 atoms): 279 s on 8 vCPUs (Intel Xeon).", "ωB97X-D3(BJ) relaxations and vibrations, and single points in four functionals, in PySCF, 3 runs (4 to 14 atoms): 15 to 213 s each on 4 vCPUs (AMD EPYC).", "search for a reaction's path, with the learned potential OrbMol-v2, 2 runs (18 atoms): 433 to 487 s each on 16 vCPUs (AMD EPYC).", "ωB97X-D3(BJ) saddle search and vibrations, and single points in four functionals, in PySCF (18 atoms): 455 s on 8 vCPUs (AMD EPYC).", "ωB97X-D3(BJ) relaxation of a complex, its vibrations, and single points in four functionals, in PySCF, 2 runs (18 atoms): 501 to 675 s each on 8 vCPUs (AMD EPYC, Intel Xeon).", "CCSD(T) in a triple-zeta basis, and MP2 in that and a quadruple-zeta one, in PySCF, 2 runs (14 to 18 atoms): 504 to 1,317 s each on 16 vCPUs (AMD EPYC).", "CCSD(T) in a triple-zeta basis, and MP2 in that and a quadruple-zeta one, in PySCF, 2 runs (4 atoms): 7 to 17 s each on 4 vCPUs (AMD EPYC).", "CCSD(T) in a triple-zeta basis, and MP2 in that and a quadruple-zeta one, in PySCF (14 atoms): 525 s on 8 vCPUs (Intel Xeon)."]}